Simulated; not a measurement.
{"series": "Ordered monolayers: R–PO(OH)₂ → RPO₃H* + H*; bare anatase TiO₂(101); 3.45 molecules per nm²", "what_changes": "the tail", "about": "These values are gathered from the members' own records, and the series may have further members that aren't given here. A pair of members is compared in the methods that have both. The methods disagree on it if two put it in opposite orders, each by more than any stated margin, and it's otherwise too close to tell if one is within that margin. Signs are counted likewise. A percentage is null where the mean size is within the margin. Agreement between methods doesn't show that they're right.", "quantities": [{"quantity": "the energy of the equation, per molecule, in eV", "methods_and_checks": ["Plane-wave PAW DFT in VASP 6.6.1, at 0 K with no vibrations. rev-vdW-DF2 relaxed the structures, and r²SCAN+rVV10, optB88-vdW and BEEF-vdW are single points on those. These calculations missed our marks against measured monolayers, as their changes of work function are off by 69 to 87%, mostly too negative, and their energies are unchecked. A second, harder search of 55 random layers found a packing over 0.1 eV lower for 3 of them, by up to 0.3 eV (16%). It moved their changes of work function, which depend strongly on the packing, by about 0.14 eV (12%) on average, and by up to 1.6 eV."], "members": [{"member": "R = ethyl", "rev-vdW-DF2": -2.29, "r²SCAN+rVV10": -2.52, "optB88-vdW": -2.5, "BEEF-vdW": -1.78}, {"member": "R = butyl", "rev-vdW-DF2": -2.42, "r²SCAN+rVV10": -2.65, "optB88-vdW": -2.7, "BEEF-vdW": -1.89}, {"member": "R = 1H,1H,2H,2H-perfluorohexyl", "rev-vdW-DF2": -2.58, "r²SCAN+rVV10": -2.89, "optB88-vdW": -3.01, "BEEF-vdW": -2.21}, {"member": "R = benzyl", "rev-vdW-DF2": -2.47, "r²SCAN+rVV10": -2.7, "optB88-vdW": -2.76, "BEEF-vdW": -1.95}, {"member": "R = octyl", "rev-vdW-DF2": -2.73, "r²SCAN+rVV10": -2.95, "optB88-vdW": -3.15, "BEEF-vdW": -2.16}, {"member": "R = 1H,1H,2H,2H-perfluorodecyl", "rev-vdW-DF2": -2.79, "r²SCAN+rVV10": -3.14, "optB88-vdW": -3.39, "BEEF-vdW": -2.55}, {"member": "R = 11-aminoundecyl", "rev-vdW-DF2": -3.04, "r²SCAN+rVV10": -3.28, "optB88-vdW": -3.6, "BEEF-vdW": -2.4}, {"member": "R = 11-hydroxyundecyl", "rev-vdW-DF2": -3.06, "r²SCAN+rVV10": -3.3, "optB88-vdW": -3.6, "BEEF-vdW": -2.42}, {"member": "R = undec-10-enyl", "rev-vdW-DF2": -2.91, "r²SCAN+rVV10": -3.13, "optB88-vdW": -3.42, "BEEF-vdW": -2.34}, {"member": "R = undecyl", "rev-vdW-DF2": -2.96, "r²SCAN+rVV10": -3.19, "optB88-vdW": -3.49, "BEEF-vdW": -2.33}, {"member": "R = 12,12,12-trifluorododecyl", "rev-vdW-DF2": -3.07, "r²SCAN+rVV10": -3.33, "optB88-vdW": -3.67, "BEEF-vdW": -2.42}, {"member": "R = biphenyl-4-yl", "rev-vdW-DF2": -2.77, "r²SCAN+rVV10": -3.03, "optB88-vdW": -3.19, "BEEF-vdW": -2.18}, {"member": "R = dodecyl", "rev-vdW-DF2": -3.04, "r²SCAN+rVV10": -3.28, "optB88-vdW": -3.6, "BEEF-vdW": -2.39}, {"member": "R = octadecyl", "rev-vdW-DF2": -3.59, "r²SCAN+rVV10": -3.81, "optB88-vdW": -4.36, "BEEF-vdW": -2.86}], "agreement": {"margin": 0.1, "all methods": {"on_each_member's_sign": {"agree": 14, "disagree": 0}, "on_each_pair's_order": {"agree": 63, "disagree": 6, "too_close_to_tell": 22}}, "r²SCAN+rVV10 against rev-vdW-DF2": {"on_each_member's_sign": {"agree": 14, "disagree": 0}, "on_each_pair's_order": {"agree": 73, "disagree": 0, "too_close_to_tell": 18}, "mean_difference": -0.249, "mean_absolute_difference_as_percent_of_the_mean_size": 8.8, "mean_absolute_difference_in_changes_between_members_as_percent_of_their_mean_size": 9.6}, "optB88-vdW against rev-vdW-DF2": {"on_each_member's_sign": {"agree": 14, "disagree": 0}, "on_each_pair's_order": {"agree": 75, "disagree": 0, "too_close_to_tell": 16}, "mean_difference": -0.48, "mean_absolute_difference_as_percent_of_the_mean_size": 16.9, "mean_absolute_difference_in_changes_between_members_as_percent_of_their_mean_size": 44.9}, "BEEF-vdW against rev-vdW-DF2": {"on_each_member's_sign": {"agree": 14, "disagree": 0}, "on_each_pair's_order": {"agree": 64, "disagree": 6, "too_close_to_tell": 21}, "mean_difference": 0.56, "mean_absolute_difference_as_percent_of_the_mean_size": 19.7, "mean_absolute_difference_in_changes_between_members_as_percent_of_their_mean_size": 35.3}}}, {"quantity": "the change of work function, in eV", "methods_and_checks": ["Plane-wave PAW DFT in VASP 6.6.1, at 0 K with no vibrations. rev-vdW-DF2 relaxed the structures, and r²SCAN+rVV10, optB88-vdW and BEEF-vdW are single points on those. These calculations missed our marks against measured monolayers, as their changes of work function are off by 69 to 87%, mostly too negative, and their energies are unchecked. A second, harder search of 55 random layers found a packing over 0.1 eV lower for 3 of them, by up to 0.3 eV (16%). It moved their changes of work function, which depend strongly on the packing, by about 0.14 eV (12%) on average, and by up to 1.6 eV."], "members": [{"member": "R = ethyl", "rev-vdW-DF2": -1.52, "r²SCAN+rVV10": -1.49, "optB88-vdW": -1.52, "BEEF-vdW": -1.43}, {"member": "R = butyl", "rev-vdW-DF2": -1.43, "r²SCAN+rVV10": -1.39, "optB88-vdW": -1.42, "BEEF-vdW": -1.35}, {"member": "R = 1H,1H,2H,2H-perfluorohexyl", "rev-vdW-DF2": 0.44, "r²SCAN+rVV10": 0.51, "optB88-vdW": 0.46, "BEEF-vdW": 0.54}, {"member": "R = benzyl", "rev-vdW-DF2": -1.09, "r²SCAN+rVV10": -1.04, "optB88-vdW": -1.09, "BEEF-vdW": -1.01}, {"member": "R = octyl", "rev-vdW-DF2": -1.39, "r²SCAN+rVV10": -1.36, "optB88-vdW": -1.39, "BEEF-vdW": -1.31}, {"member": "R = 1H,1H,2H,2H-perfluorodecyl", "rev-vdW-DF2": 0.38, "r²SCAN+rVV10": 0.43, "optB88-vdW": 0.39, "BEEF-vdW": 0.48}, {"member": "R = 11-aminoundecyl", "rev-vdW-DF2": -1.26, "r²SCAN+rVV10": -1.23, "optB88-vdW": -1.25, "BEEF-vdW": -1.17}, {"member": "R = 11-hydroxyundecyl", "rev-vdW-DF2": -1.66, "r²SCAN+rVV10": -1.63, "optB88-vdW": -1.66, "BEEF-vdW": -1.57}, {"member": "R = undec-10-enyl", "rev-vdW-DF2": -0.92, "r²SCAN+rVV10": -0.87, "optB88-vdW": -0.92, "BEEF-vdW": -0.84}, {"member": "R = undecyl", "rev-vdW-DF2": -1.36, "r²SCAN+rVV10": -1.31, "optB88-vdW": -1.35, "BEEF-vdW": -1.28}, {"member": "R = 12,12,12-trifluorododecyl", "rev-vdW-DF2": -0.02, "r²SCAN+rVV10": 0.03, "optB88-vdW": -0.01, "BEEF-vdW": 0.06}, {"member": "R = biphenyl-4-yl", "rev-vdW-DF2": -1.62, "r²SCAN+rVV10": -1.6, "optB88-vdW": -1.62, "BEEF-vdW": -1.54}, {"member": "R = dodecyl", "rev-vdW-DF2": -1.34, "r²SCAN+rVV10": -1.3, "optB88-vdW": -1.34, "BEEF-vdW": -1.27}, {"member": "R = octadecyl", "rev-vdW-DF2": -1.32, "r²SCAN+rVV10": -1.28, "optB88-vdW": -1.32, "BEEF-vdW": -1.24}], "agreement": {"margin": 0.3, "all methods": {"on_each_member's_sign": {"agree": 13, "disagree": 0, "too_close_to_tell": 1}, "on_each_pair's_order": {"agree": 51, "disagree": 0, "too_close_to_tell": 40}}, "r²SCAN+rVV10 against rev-vdW-DF2": {"on_each_member's_sign": {"agree": 13, "disagree": 0, "too_close_to_tell": 1}, "on_each_pair's_order": {"agree": 52, "disagree": 0, "too_close_to_tell": 39}, "mean_difference": 0.0414, "mean_absolute_difference_as_percent_of_the_mean_size": 3.7, "mean_absolute_difference_in_changes_between_members_as_percent_of_their_mean_size": 1.9}, "optB88-vdW against rev-vdW-DF2": {"on_each_member's_sign": {"agree": 13, "disagree": 0, "too_close_to_tell": 1}, "on_each_pair's_order": {"agree": 52, "disagree": 0, "too_close_to_tell": 39}, "mean_difference": 0.005, "mean_absolute_difference_as_percent_of_the_mean_size": 0.4, "mean_absolute_difference_in_changes_between_members_as_percent_of_their_mean_size": 0.9}, "BEEF-vdW against rev-vdW-DF2": {"on_each_member's_sign": {"agree": 13, "disagree": 0, "too_close_to_tell": 1}, "on_each_pair's_order": {"agree": 51, "disagree": 0, "too_close_to_tell": 40}, "mean_difference": 0.0843, "mean_absolute_difference_as_percent_of_the_mean_size": 7.5, "mean_absolute_difference_in_changes_between_members_as_percent_of_their_mean_size": 1.2}}}]}